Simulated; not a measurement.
{"material": "Cmc2₁ Mg₂PN₃(100) on P4₂/mnm SnO₂(101)", "family": "junctions of semiconductors and insulators", "design": {"substrate": "SnO2", "film": "Mg2PN3", "fit": 1}, "method": "One abrupt interface between two stoichiometric slabs in vacuum, at 0 K, with the film strained to the substrate. Indices are on the axes of each space group's standard setting. Each crystal was relaxed beforehand in r²SCAN+rVV10 in VASP. The learned potential PET-MAD ranked its faces and endings, and with D3 chose the arrangement, and but for magnetic metals and some other magnets set the film's thinning and inner displacements and each slab's far face, which DFT holds as they are. r²SCAN+rVV10 in our DFT code (PAW, 480 eV, dipole correction) relaxed up to 6 Å on each side of the interface, and the same atoms of each slab alone, for up to three pairs of endings. The values are those of the pair with the highest work of separation less the cost of its two cuts, which is the potential's less what the bare slabs gain in DFT. Band edges are those of the unstrained bulk crystals in HSE06, plus any spin–orbit shift from r²SCAN in VASP, lined up by the atoms' potentials in each slab's middle, and followed to the interface along any field there.", "check_against_measurements": {"summary": "The valence offsets were compared with published measurements on 103 pairs, whatever face was measured, and the conduction offsets on 40, many of them derived from measured gaps. They were 0.91 and 0.93 eV off (root mean square). Half of the valence offsets were within 0.38 eV, but 19 missed by over 1 eV, and the worst by 3.9 eV. Sorted afterwards, those with a face that is said to be made neutral by a partly filled plane, or with a warning of a field, did no better than predicting no change, and those with a gap of over 6 eV were about 1.2 eV off. The work and the dipole are unchecked. About a fifth of the library was added after this comparison: most of its magnets, ordered alloys and semimetals, every crystal of over 24 atoms, and those with Pr, Nd or a noble gas.", "properties": {"valence offset": {"bar": "missed, with a mean error in a change of 0.92 eV, against a bar of 0.35 and 1.76 for predicting no change", "least_change_taken_as_resolved": "0.95 eV"}, "conduction offset": {"bar": "missed, with a mean error in a change of 0.70 eV, against a bar of 0.35 and 1.42 for predicting no change", "least_change_taken_as_resolved": "0.95 eV"}}}, "warnings": ["Nothing tests how far the two crystals would react in time, or whether this interface could be grown. Other faces, endings or oxygen contents can give very different values."], "substrate": {"formula": "SnO2", "space_group": "P4_2/mnm", "lattice_lengths_A": [4.752, 4.752, 3.205], "face": "(101)", "cells_in_the_ending": 1, "outer_planes_before_relaxing": "O₂, Sn₂ at 0.8 Å, O₂ at 1.6 Å, O₂ at 2.7 Å", "on_the_relaxed_bare_face": "each element's outermost atom lies at a depth of 0.0 Å for O and 0.9 Å for Sn", "hse06_gap_eV": 2.85, "r2scan_rvv10_gap_without_spin_orbit_coupling_eV": 1.75, "spin_orbit_coupling_included": true, "bare_ionisation_energy_eV": 8.7, "bare_electron_affinity_eV": 5.85}, "film": {"formula": "Mg2PN3", "space_group": "Cmc2_1", "lattice_lengths_A": [9.699, 5.637, 4.687], "face": "(100)", "cells_in_the_ending": 1, "outer_planes_before_relaxing": "Mg₂N₂, P₂N₂ at 1.6 Å, Mg₂N₂ at 3.1 Å", "on_the_relaxed_bare_face": "each element's outermost atom lies at a depth of 0.0 Å for Mg, 0.1 Å for N and 1.4 Å for P", "note": "The lattice lengths are the unstrained crystal's, and the bare levels the strained film's.", "hse06_gap_eV": 5.15, "r2scan_rvv10_gap_without_spin_orbit_coupling_eV": 4.32, "spin_orbit_coupling_included": false, "bare_ionisation_energy_eV": 4.63, "bare_electron_affinity_eV": -0.52}, "fit": "1 cell of Mg₂PN₃(100) on 1 of SnO₂(101), with [001] along [010], in 27.2 Å² and 90 atoms; the film is strained by +1.7% and +1.4% in the plane and −1.0% along its normal", "values": {"valence_offset_eV": 1.01, "conduction_offset_eV": 3.3, "work_of_separation_J_per_m2": 2.57, "shortest_distance_across_A": 1.9, "interface_dipole_eV": -3.07, "alignment": "staggered (type II), with the lower conduction edge in SnO₂ and the higher valence edge in Mg₂PN₃"}, "standard_errors": {}, "definitions": {"valence_offset_eV": "The film's valence edge less the substrate's.", "conduction_offset_eV": "The film's conduction edge less the substrate's.", "work_of_separation_J_per_m2": "The energy to part the interface into two relaxed slabs, with the film still strained.", "shortest_distance_across_A": "The shortest distance between an atom of the substrate and one of the film.", "interface_dipole_eV": "How far joining raises the film's levels against the substrate's, from where a common vacuum level puts them."}, "search": ["the learned potential PET-MAD, with D3's dispersion, relaxed 32 placings, and has a work of separation of 2.64 J/m² for this one", "SnO₂ ends, before relaxing and in one cell of its face, in O₂, Sn₂ at 0.8 Å, O₂ at 1.6 Å, O₂ at 2.7 Å", "Mg₂PN₃ ends, before relaxing and in one cell of its face, in Mg₂N₂, P₂N₂ at 1.6 Å, Mg₂N₂ at 3.1 Å"], "other_endings": [], "bonding": "shortest distance across 1.90 Å (Mg–O, the film's atom first); contacts within 1.17 times their covalent radii and 0.7 Å of both atoms' shortest: Mg–O 7.3 per nm² at 1.90–1.95 Å, N–Sn 7.3 per nm² at 2.27–2.31 Å", "structure": {"cell_A": [[4.752, 0.0, 0.0], [0.0, 5.732, 0.0], [0.0, 0.0, 50.4]], "symbols": "O O Sn Sn O O O O Sn Sn O O O O Sn Sn O O O O Sn Sn O O O O Sn Sn O O O O Sn Sn O O O O Sn Sn O O Mg Mg N N P P N N N N Mg Mg Mg Mg N N P P N N N N Mg Mg Mg Mg N N P P N N N N Mg Mg Mg Mg N N P P N N N N Mg Mg", "substrate_atoms": 42, "positions_from_the_learned_potential_A": [[1.49, 3.85, 7.11], [0.88, 0.99, 7.11], [0.18, 5.09, 7.98], [2.19, 2.23, 7.98], [3.29, 0.51, 8.68], [3.84, 3.38, 8.68], [1.46, 2.03, 9.86], [0.92, 4.89, 9.86], [4.72, 3.22, 10.59], [2.41, 0.36, 10.59], [3.3, 4.43, 11.41], [3.82, 1.57, 11.41], [1.45, 0.23, 12.44], [0.92, 3.1, 12.44], [0.0, 1.44, 13.25], [2.38, 4.3, 13.25], [3.3, 2.64, 14.06], [3.83, 5.51, 14.06], [1.45, 4.17, 15.09], [0.92, 1.31, 15.09], [0.0, 5.38, 15.9], [2.38, 2.51, 15.9], [3.3, 0.85, 16.72], [3.83, 3.71, 16.72], [1.45, 2.38, 17.75], [0.92, 5.25, 17.75], [0.0, 3.58, 18.56], [2.38, 0.72, 18.56], [3.3, 4.79, 19.37], [3.83, 1.92, 19.37], [1.5, 0.61, 20.44], [0.88, 3.49, 20.45], [0.0, 1.79, 21.2], [2.39, 4.64, 21.22], [3.18, 2.88, 21.93], [3.94, 0.06, 21.94], [1.62, 4.6, 23.2], [0.8, 1.75, 23.16], [4.73, 5.71, 23.82], [2.46, 2.75, 23.85], [3.1, 0.99, 24.52], [4.03, 3.9, 24.33], [2.65, 2.47, 43.29], [0.28, 0.63, 43.29], [4.74, 2.65, 43.2], [2.37, 0.45, 43.2], [2.69, 5.36, 41.85], [0.32, 3.47, 41.85], [4.37, 5.02, 41.83], [2.0, 3.8, 41.83], [2.36, 0.43, 40.47], [4.73, 2.67, 40.47], [0.23, 0.6, 40.25], [2.6, 2.5, 40.25], [2.6, 5.36, 38.59], [0.23, 3.46, 38.59], [4.73, 5.52, 38.37], [2.35, 3.31, 38.37], [2.69, 2.48, 37.02], [0.31, 0.62, 37.02], [4.36, 2.16, 37.02], [1.99, 0.93, 37.02], [2.36, 3.3, 35.67], [4.73, 5.52, 35.67], [0.23, 3.46, 35.45], [2.6, 5.36, 35.45], [2.6, 2.5, 33.78], [0.23, 0.59, 33.79], [4.73, 2.65, 33.57], [2.35, 0.44, 33.57], [2.69, 5.34, 32.22], [0.31, 3.48, 32.22], [4.36, 5.03, 32.22], [1.99, 3.8, 32.22], [2.36, 0.44, 30.87], [4.73, 2.65, 30.87], [0.23, 0.6, 30.64], [2.61, 2.49, 30.64], [2.62, 5.35, 28.99], [0.23, 3.48, 28.98], [4.71, 5.53, 28.76], [2.35, 3.32, 28.78], [2.66, 2.46, 27.43], [0.36, 0.64, 27.43], [4.34, 2.16, 27.44], [2.01, 0.94, 27.51], [2.19, 3.27, 26.1], [0.17, 5.53, 26.08], [0.15, 3.47, 25.96], [2.58, 5.37, 25.83]], "relaxed_positions_A": [[1.49, 3.85, 7.11], [0.88, 0.99, 7.11], [0.18, 5.09, 7.98], [2.19, 2.23, 7.98], [3.29, 0.51, 8.68], [3.84, 3.38, 8.68], [1.46, 2.03, 9.86], [0.92, 4.89, 9.86], [4.72, 3.22, 10.59], [2.41, 0.36, 10.59], [3.3, 4.43, 11.41], [3.82, 1.57, 11.41], [1.45, 0.23, 12.44], [0.92, 3.1, 12.44], [0.0, 1.44, 13.25], [2.38, 4.3, 13.25], [3.3, 2.64, 14.06], [3.83, 5.51, 14.06], [1.45, 4.17, 15.09], [0.92, 1.31, 15.09], [0.0, 5.38, 15.9], [2.38, 2.51, 15.9], [3.3, 0.85, 16.72], [3.83, 3.71, 16.72], [1.45, 2.38, 17.75], [0.92, 5.25, 17.75], [0.0, 3.58, 18.56], [2.38, 0.72, 18.56], [3.3, 4.79, 19.37], [3.83, 1.92, 19.37], [1.49, 0.61, 20.43], [0.88, 3.49, 20.44], [0.0, 1.79, 21.2], [2.39, 4.65, 21.23], [3.17, 2.88, 21.92], [3.94, 0.06, 21.94], [1.62, 4.6, 23.19], [0.81, 1.74, 23.14], [4.73, 5.71, 23.83], [2.46, 2.76, 23.86], [3.09, 0.99, 24.51], [4.06, 3.89, 24.3], [2.64, 2.51, 43.31], [0.26, 0.66, 43.31], [4.73, 2.68, 43.22], [2.35, 0.48, 43.22], [2.68, 5.39, 41.87], [0.3, 3.5, 41.87], [4.36, 5.06, 41.85], [1.98, 3.84, 41.84], [2.34, 0.46, 40.48], [4.72, 2.7, 40.49], [0.21, 0.63, 40.26], [2.58, 2.53, 40.26], [2.59, 5.4, 38.6], [0.21, 3.49, 38.6], [4.72, 5.55, 38.38], [2.34, 3.34, 38.38], [2.67, 2.51, 37.03], [0.3, 0.65, 37.03], [4.35, 2.2, 37.03], [1.97, 0.97, 37.03], [2.34, 3.34, 35.68], [4.71, 5.55, 35.68], [0.21, 3.49, 35.46], [2.59, 5.4, 35.47], [2.59, 2.53, 33.8], [0.21, 0.63, 33.8], [4.72, 2.69, 33.58], [2.34, 0.48, 33.58], [2.67, 5.38, 32.23], [0.3, 3.52, 32.23], [4.35, 5.06, 32.23], [1.97, 3.83, 32.23], [2.34, 0.47, 30.88], [4.71, 2.69, 30.88], [0.21, 0.64, 30.66], [2.59, 2.53, 30.66], [2.6, 5.39, 29.01], [0.21, 3.51, 28.99], [4.7, 5.57, 28.77], [2.34, 3.34, 28.77], [2.65, 2.49, 27.43], [0.34, 0.67, 27.43], [4.33, 2.19, 27.43], [2.0, 0.96, 27.5], [2.19, 3.29, 26.08], [0.15, 5.55, 26.08], [0.15, 3.5, 25.96], [2.56, 5.4, 25.84]], "largest_force_eV_per_A": 0.045}, "run_times": ["structure search with the learned potential PET-MAD and D3 (90 atoms): 170 s on 16 vCPUs (Intel Xeon).", "r²SCAN+rVV10 potentials and edges of a bulk crystal in our DFT code, 2 runs (6 to 12 atoms): 6 to 14 s each on 16 vCPUs (Intel Xeon).", "HSE06 band edges of a bulk crystal in our DFT code, 2 runs (6 to 12 atoms): 5 to 14 s each on 16 vCPUs (AMD EPYC).", "r²SCAN+rVV10 relaxation of a slab in our DFT code, 3 runs (42 to 90 atoms): 31 to 314 s each on 16 vCPUs (AMD EPYC).", "r²SCAN+rVV10 single point of a slab in our DFT code, 3 runs (42 to 90 atoms): 19 to 94 s each on 16 vCPUs (AMD EPYC)."]}